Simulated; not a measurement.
{"film": "amorphous Ga–Zn oxide (Ga:Zn = 1:2)", "defect": "an oxygen vacancy", "series": "Oxygen vacancies in amorphous Ga–Zn oxide (Ga:Zn = 1:2), from site to site", "method": "Plane-wave PAW DFT in our DFT code, at the one k-point (¼, ¼, ¼) and at the film's own fixed lattice. r²SCAN found the structures, with the middle of a smooth cutoff at 330 eV in the searches and then at 540 eV. HSE06, DD-PBE0 and HISS are single points at those structures, at 510 eV. DD-PBE0 has 1/ε∞ = 0.302 of exact exchange, by the film's calculated ε∞, and HISS is a double range-separated hybrid. An even number of electrons was relaxed without spin, and then tested for a lower magnetic state in r²SCAN, but in the hybrids only at saddles with a narrow gap. \"HSE06, relaxed\" is no single point, but has each structure converged again in HSE06. At each charge DFT relaxed starting structures about the site, and for a full shell that stayed there a learned potential proposed more. The lowest form at the site was taken, which needn't be the lowest in the cell. Where hops were searched, it then settled, step by step, into any lower minimum that it reaches with its electrons kept, either over less than 0.2 eV or, if that minimum is no hop away, by a way no higher than its lowest hop. Values are for the settled form unless they say otherwise. A vacancy lies at that O site of the perfect film which is left over when all O are matched to those by the least movement, so it can move while trapped electrons stay on some of the same metals. An ionised one often settles at another site, and its main level then includes that move. Annealing, which wasn't done, would let an ionised one find lower sites and the glass close up further about it, and so raise its levels. A hop moves an O or H by over 1.5 Å to another site, or changes what an H is bonded to. It keeps any trapped electrons at every minimum and saddle on its way, and in r²SCAN has a barrier back of at least 0.15 eV. Its barrier is r²SCAN's highest saddle over the start, with no zero-point energy or correction for images. Where it has several, those within 0.1 eV of that one were tested too, and some lower ones, as where its prefactor is large. Its rate adds the waiting time over any of them that lengthens the wait by a quarter or more in some method. An untested one may still be the slowest. A rate is along that one way, and counts no time in any minimum but the start. A hop's end may fall further. A single hop may be undone, so these aren't the activation energies of diffusion. Climbing-image nudged elastic bands (NEBs) ran towards the likeliest neighbouring minima. A saddle was sought at each hump, and any that converged was relaxed down both sides, until saddles, or NEBs with no hump, joined the two ends, or a few rounds had run. The lowest hops found are given, with each sort of end in turn. Rates are from harmonic transition-state theory with quantum modes and no thermal expansion, times Skodje and Truhlar's tunnelling factor for a parabolic barrier. A prefactor is one saddle's rate divided by exp(−barrier/kT), so it includes the zero-point energy, which the barrier leaves out. Every method's rate has r²SCAN's prefactor, in which any other mode within 15 cm⁻¹ of zero counts as 15. The modes are the whole cell's, at the lower cutoff. Structures and charges are r²SCAN's. In, Ga and Zn count as bonded to O within 2.65, 2.35 and 2.5 Å, and to H within 2.45, 2.2 and 2.25. A bond to O is broken or made if it passes that by 0.15 Å on both sides. Coordinates are in Å from the O, the vacant site, the H or the middle of two H.", "film's_making": "The film is modelled by 7 cubic, periodic and stoichiometric cells of 156 atoms, with no surface and no hydrogen of their own. A learned potential cooled each from a melt, at 30 K/ps from 1,900 to 700 K, at no pressure. Most compositions were cooled more slowly, but those like this one then tend to crystallise. 1 more of this film's cells was dropped for beginning to crystallise. r²SCAN relaxed the cells to zero pressure, though a cube keeps a shear stress of about 1 GPa, and aged them: it put a vacancy (neutral, and +2) or a proton at each O, or a hydride beside each metal atom, relaxed, undid that and relaxed again, and kept any form that was over 0.04 eV lower with no O–O or metal–metal bond. A wider search can still find lower ones. A sputtered or ALD film isn't made so, and its structure may differ.", "known_errors": "At 34 sites r²SCAN's search was repeated with twice the effort and another seed. Of their 50 lowest barriers, 37 stayed within 0.05 eV. The rest moved by a median of 24%, and three several-fold, mostly as the defect began in another form. At the full cutoff and with opposite finite differences, 12 hops' r²SCAN prefactors moved by 0.08 of a decade (root mean square; 20%), but the harmonic approximation itself wasn't tested. Converged again in cells eight times as large, in r²SCAN at the lower cutoff, 61 barriers moved by 0.10 eV (root mean square; 12% of their mean), and most where the defect rearranges the film widely. Nine more had saddles whose filled level lay over r²SCAN's conduction edge or within 0.3 eV of it, and at least four of those ionised. Even with their electrons kept at the defect, the nine fell by 25% on average (17% in HSE06 at those structures), and two by over 75%. At the same structures, 31 r²SCAN barriers differed in VASP by 0.05 eV (root mean square; 6%). Against the RPA at the same structures, 36 barriers of defects with H were on average 12% lower in r²SCAN, and 7 to 8% in HSE06 and DD-PBE0, while HISS's scattered by 12%. For 24 of bare vacancies, the root mean square difference was 5% in HSE06 and DD-PBE0, 10% in r²SCAN and 14% in HISS. ", "lab_check": "We found no measured barrier or rate that is known to be this defect's, so these values are unchecked. Models of films' anneals and transistors' drift that were built on like calculations have missed their tests against measurements.", "cell": {"atoms": "Ga24 Zn48 O84", "side_Å": 12.56, "film's_density_g/cm³": 5.14}, "site": "cell 4, site 104 (Zn4), an O that was chosen at random, apart from its cell's others", "charges": [{"charge": "+2", "start": {"vacant_O_site_in_the_perfect_film": {"its_metals_(and_how_many_O_each_has)": "Zn at 1.90 Å (4 O), Zn at 1.92 Å (4 O), Zn at 1.95 Å (3 O), Zn at 2.04 Å (4 O)", "Bader_charge_e": -1.29, "electron's_potential_energy_over_the_mean_at_O_eV": -0.07}}, "search": "11 relaxations at neighbouring places, 33 NEBs and 28 saddles", "hops": [{"hop": "the vacancy moves", "saddles_on_the_way": 1, "at_the_highest": "a rearrangement on the way", "film's_change": {"furthest_move": "O by 1.53 Å", "move_over_0.5_Å": "3 O and 4 Zn", "bonds_broken": "4 Zn–O", "bonds_made": "1 Ga–O and 3 Zn–O"}, "saddle": {"its_unstable_mode_moves_most": "O", "moving_O's_metals": "Zn at 1.87 Å (4 O), Zn at 1.88 Å (4 O), Zn at 1.93 Å (4 O)", "atoms_within_3.5_Å_of_the_moving_O_xyz": "O 0.00 0.00 0.00; Zn -0.62 -1.42 1.05; Zn -0.66 0.53 -1.68; Zn 1.40 0.44 1.25; Ga 0.37 -2.33 -1.58; O 0.00 -2.93 0.11; O 0.98 -1.23 2.54; O 0.27 -0.96 -2.84; O 3.09 0.53 0.36; O -0.24 2.35 -2.18; O -2.46 -0.18 -2.12; O -1.91 -1.28 2.47; O 1.49 2.02 2.37", "imaginary_wavenumber_cm⁻¹": 86}, "end": {"metals_about_the_emptied_site": "Ga2Zn2"}, "end_over_the_start_eV": {"r²SCAN": 0.41, "HSE06": 0.4, "DD-PBE0": 0.43, "HISS": 0.54, "HSE06, relaxed": 0.41}, "barrier_eV": {"r²SCAN": 0.62, "HSE06": 0.6, "DD-PBE0": 0.64, "HISS": 0.72, "HSE06, relaxed": 0.62}, "barrier's_range_across_methods": {"eV": 0.11, "percent_of_their_mean": 18}, "zero-point_change_eV": -0.02, "rates": {"100 °C": {"prefactor_THz": 0.37, "log10_of_the_rate_per_second": {"r²SCAN": 3.2, "HSE06": 3.4, "DD-PBE0": 2.9, "HISS": 1.9, "HSE06, relaxed": 3.3}, "range_in_decades": 1.5}, "250 °C": {"prefactor_THz": 0.33, "log10_of_the_rate_per_second": {"r²SCAN": 5.6, "HSE06": 5.7, "DD-PBE0": 5.4, "HISS": 4.6, "HSE06, relaxed": 5.6}, "range_in_decades": 1.1}, "400 °C": {"prefactor_THz": 0.31, "log10_of_the_rate_per_second": {"r²SCAN": 6.9, "HSE06": 7.0, "DD-PBE0": 6.7, "HISS": 6.1, "HSE06, relaxed": 6.9}, "range_in_decades": 0.9}}}, {"hop": "the vacancy moves", "saddles_on_the_way": 1, "film's_change": {"furthest_move": "O by 1.80 Å", "move_over_0.5_Å": "4 O, 3 Zn and 1 Ga", "bonds_broken": "1 Ga–O and 4 Zn–O", "bonds_made": "4 Zn–O"}, "saddle": {"its_unstable_mode_moves_most": "O", "moving_O's_metals": "Ga at 1.76 Å (4 O), Ga at 1.78 Å (4 O)", "atoms_within_3.5_Å_of_the_moving_O_xyz": "O 0.00 0.00 0.00; Ga 1.10 -0.04 -1.37; Ga -0.95 1.37 0.63; O -2.71 0.59 0.23; O 1.05 -1.81 -1.89; Zn -2.52 -0.58 -1.22; O -1.17 1.08 2.41; O 2.66 0.98 -0.91; O 0.43 0.60 -2.99; O -0.64 3.04 0.03; O -0.37 -3.09 0.74; Zn -0.30 -3.06 -1.17; Ga 3.09 0.98 0.87; O 3.03 -0.66 1.48; Zn -2.77 -0.02 2.12", "imaginary_wavenumber_cm⁻¹": 113}, "end": {"metals_about_the_emptied_site": "Ga3"}, "end_over_the_start_eV": {"r²SCAN": 1.11, "HSE06": 1.13, "DD-PBE0": 1.15, "HISS": 1.19, "HSE06, relaxed": 1.14}, "barrier_eV": {"r²SCAN": 1.3, "HSE06": 1.32, "DD-PBE0": 1.34, "HISS": 1.37, "HSE06, relaxed": 1.33}, "barrier's_range_across_methods": {"eV": 0.07, "percent_of_their_mean": 5}, "zero-point_change_eV": 0.0, "rates": {"100 °C": {"prefactor_THz": 2.2, "log10_of_the_rate_per_second": {"r²SCAN": -5.2, "HSE06": -5.5, "DD-PBE0": -5.8, "HISS": -6.2, "HSE06, relaxed": -5.6}, "range_in_decades": 1.0}, "250 °C": {"prefactor_THz": 2.2, "log10_of_the_rate_per_second": {"r²SCAN": -0.2, "HSE06": -0.4, "DD-PBE0": -0.6, "HISS": -0.9, "HSE06, relaxed": -0.5}, "range_in_decades": 0.7}, "400 °C": {"prefactor_THz": 2.3, "log10_of_the_rate_per_second": {"r²SCAN": 2.6, "HSE06": 2.5, "DD-PBE0": 2.3, "HISS": 2.1, "HSE06, relaxed": 2.4}, "range_in_decades": 0.5}}}, {"hop": "the vacancy moves", "saddles_on_the_way": 2, "film's_change": {"furthest_move": "O by 2.40 Å", "move_over_0.5_Å": "5 O and 8 Zn", "bonds_broken": "9 Zn–O", "bonds_made": "1 Ga–O and 8 Zn–O"}, "saddle": {"its_unstable_mode_moves_most": "O", "moving_O's_metals": "Zn at 1.80 Å (3 O), Zn at 1.93 Å (3 O), Zn at 1.94 Å (4 O)", "atoms_within_3.5_Å_of_the_moving_O_xyz": "O 0.00 0.00 0.00; Zn 1.45 -0.98 0.43; Zn -1.58 -0.63 -0.91; Zn -0.36 1.90 0.05; O -1.64 1.04 -1.80; Zn 0.13 1.18 -2.62; O 2.94 0.21 0.43; O 0.70 2.71 -1.50; O -2.12 -2.36 -0.46; Zn -0.34 0.46 3.25; O -2.12 0.73 2.43; Zn 2.62 1.54 1.64; O -0.83 3.04 1.46", "imaginary_wavenumber_cm⁻¹": 68}, "end": {"metals_about_the_emptied_site": "Zn4"}, "end_over_the_start_eV": {"r²SCAN": 0.15, "HSE06": 0.09, "DD-PBE0": 0.1, "HISS": 0.2, "HSE06, relaxed": 0.1}, "barrier_eV": {"r²SCAN": 1.34, "HSE06": 1.33, "DD-PBE0": 1.37, "HISS": 1.43, "HSE06, relaxed": 1.34}, "barrier's_range_across_methods": {"eV": 0.1, "percent_of_their_mean": 8}, "zero-point_change_eV": -0.01, "rates": {"100 °C": {"prefactor_THz": 9.1, "log10_of_the_rate_per_second": {"r²SCAN": -5.2, "HSE06": -5.0, "DD-PBE0": -5.5, "HISS": -6.4, "HSE06, relaxed": -5.1}, "range_in_decades": 1.4}, "250 °C": {"prefactor_THz": 9.4, "log10_of_the_rate_per_second": {"r²SCAN": 0.0, "HSE06": 0.2, "DD-PBE0": -0.2, "HISS": -0.8, "HSE06, relaxed": 0.1}, "range_in_decades": 1.0}, "400 °C": {"prefactor_THz": 9.6, "log10_of_the_rate_per_second": {"r²SCAN": 2.9, "HSE06": 3.0, "DD-PBE0": 2.7, "HISS": 2.3, "HSE06, relaxed": 3.0}, "range_in_decades": 0.8}}}]}, {"charge": "0", "start": {"vacant_O_site_in_the_perfect_film": {"its_metals_(and_how_many_O_each_has)": "Zn at 1.90 Å (4 O), Zn at 1.92 Å (4 O), Zn at 1.95 Å (3 O), Zn at 2.04 Å (4 O)", "Bader_charge_e": -1.29, "electron's_potential_energy_over_the_mean_at_O_eV": -0.07}, "trapped_electrons": {"of_the_highest_filled_level": "Zn with 3 O has 15% (and gains 0.42 e), Zn with 3 O has 14% (and gains 0.44 e), Zn with 2 O has 12% (and gains 0.34 e)", "closest_of_those_metals": "Zn–Zn at 2.48 Å, against 2.94 in the perfect film"}}, "search": "12 relaxations at neighbouring places, 28 NEBs and 25 saddles", "ionising": "It can give electrons to the conduction band. In r²SCAN the lowest such way found has its top 0.91 eV over the start. That is only an upper bound, and has no rate, since the band lies well over its true edge at this k-point. That way is lower than any hop that was found at this charge, so in r²SCAN it would probably ionise first.", "hops": [{"hop": "the vacancy moves", "saddles_on_the_way": 5, "at_the_highest": "a rearrangement on the way", "film's_change": {"furthest_move": "O by 2.10 Å", "move_over_0.5_Å": "3 O and 4 Zn", "bonds_broken": "6 Zn–O", "bonds_made": "1 Ga–O and 3 Zn–O"}, "saddle": {"its_unstable_mode_moves_most": "O", "moving_O's_metals": "Zn at 1.91 Å (4 O), Zn at 1.94 Å (4 O), Zn at 2.03 Å (3 O)", "atoms_within_3.5_Å_of_the_moving_O_xyz": "O 0.00 0.00 0.00; Zn -1.45 -0.46 1.17; Zn 1.52 1.17 0.25; Zn -0.82 -0.87 -1.64; Zn -1.76 1.26 -1.35; O -2.53 -1.37 -0.39; Zn 1.38 -0.37 2.54; O 2.87 -0.02 -0.62; O 1.90 -1.92 1.63; Ga 2.73 -1.68 0.07; O -1.14 -2.45 1.73; O 2.00 1.40 2.18; O -2.06 0.65 2.62; O -3.08 1.57 0.11; O -0.71 3.02 1.53", "imaginary_wavenumber_cm⁻¹": 147}, "end": {"trapped_electrons": {"of_the_highest_filled_level": "Zn with 2 O has 24% (and gains 0.60 e), Zn with 2 O has 22% (and gains 0.49 e)", "closest_of_those_metals": "Zn–Zn at 2.32 Å, against 2.92 in the perfect film"}, "metals_about_the_emptied_site": "Zn4"}, "end_over_the_start_eV": {"r²SCAN": 1.79, "HSE06": 1.91, "DD-PBE0": 1.94, "HISS": 2.02}, "barrier_eV": {"r²SCAN": 2.07, "HSE06": 2.28, "DD-PBE0": 2.37, "HISS": 2.5, "HSE06, relaxed": 2.28}, "barrier's_range_across_methods": {"eV": 0.43, "percent_of_their_mean": 19}, "zero-point_change_eV": -0.01, "other_saddles_that_slow_it": [{"over_r²SCAN's_highest_eV": {"r²SCAN": -0.07, "HSE06": -0.15, "DD-PBE0": -0.21, "HISS": -0.26}, "imaginary_wavenumber_cm⁻¹": 28, "zero-point_change_eV": 0.0, "prefactor_THz": {"100 °C": 8.8, "250 °C": 9.4, "400 °C": 9.7}}], "rates": {"100 °C": {"prefactor_THz": 25.0, "log10_of_the_rate_per_second": {"HSE06": -17.3, "DD-PBE0": -18.6, "HISS": -20.4, "HSE06, relaxed": -17.4}, "range_in_decades": 3.1}, "250 °C": {"prefactor_THz": 26.0, "log10_of_the_rate_per_second": {"HSE06": -8.5, "DD-PBE0": -9.4, "HISS": -10.7, "HSE06, relaxed": -8.6}, "range_in_decades": 2.2}, "400 °C": {"prefactor_THz": 26.0, "log10_of_the_rate_per_second": {"HSE06": -3.7, "DD-PBE0": -4.4, "HISS": -5.3, "HSE06, relaxed": -3.7}, "range_in_decades": 1.6}}, "notes": ["At the saddle, in r²SCAN, the highest filled level lies over the conduction edge or within 0.3 eV of it, so in a larger cell the band may take its electrons.", "At the end, relaxing in HSE06 led to another structure, with a move of 1.7 Å, so that has no value.", "Its rates count the other saddle given too, while the barrier and the prefactor beside them are those of r²SCAN's highest alone. A height over it is from single points at both saddles, as the search left them, with spin tested only at a narrow gap. Relaxed HSE06 takes HSE06's."]}]}], "note_on_the_runs": "A run of rough relaxations has up to four, with the time of all and the steps of the longest.", "run_times": ["rough r²SCAN relaxations of a search, in our DFT code, 6 runs (155 atoms): 347 to 1,441 s each on 4 vCPUs (AMD EPYC, Intel Xeon).", "rough r²SCAN bands, with their saddles and descents, in our DFT code, 61 runs (155 atoms): 171 to 2,822 s each on 4 vCPUs (AMD EPYC, Intel Xeon).", "r²SCAN saddle search and single point, in our DFT code, 5 runs (155 atoms): 223 to 795 s each on 8 vCPUs (AMD EPYC, Intel Xeon).", "single points in HSE06, DD-PBE0, HISS, with the search for lower states, in our DFT code, 8 runs (155 atoms): 37 to 93 s each on one H100.", "HSE06 saddle search and single point, in our DFT code, 4 runs (155 atoms): 29 to 40 s each on one H100.", "r²SCAN relaxation and single point, in our DFT code, 4 runs (155 atoms): 434 to 682 s each on 8 vCPUs (Intel Xeon).", "HSE06 relaxation and single point, in our DFT code, 4 runs (155 atoms): 20 to 30 s each on one H100.", "the whole cell's rough r²SCAN force constants, by finite differences, in our DFT code, 8 runs (155 atoms): 141 to 162 s each on one H100.", "single points in r²SCAN, HSE06, DD-PBE0, HISS, with the search for lower states, in our DFT code, 4 runs (155 atoms): 41 to 95 s each on one H100."]}